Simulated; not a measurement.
{"material": "P4₂/mnm MnF₂(110) on Pmn2₁ AgCd₂GaS₄(100)", "family": "junctions of semiconductors and insulators", "design": {"substrate": "AgCd2GaS4", "film": "MnF2", "fit": 1}, "method": "One abrupt interface between two stoichiometric slabs in vacuum, at 0 K, with the film strained to the substrate. Indices are on the axes of each space group's standard setting. Each crystal was relaxed beforehand in r²SCAN+rVV10 in VASP. The learned potential PET-MAD ranked its faces and endings, and with D3 chose the arrangement, and but for magnetic metals and some other magnets set the film's thinning and inner displacements and each slab's far face, which DFT holds as they are. r²SCAN+rVV10 in our DFT code (PAW, 480 eV, dipole correction) relaxed up to 6 Å on each side of the interface, and the same atoms of each slab alone, for up to three pairs of endings. The values are those of the pair with the highest work of separation less the cost of its two cuts, which is the potential's less what the bare slabs gain in DFT. Band edges are those of the unstrained bulk crystals in HSE06, plus any spin–orbit shift from r²SCAN in VASP, lined up by the atoms' potentials in each slab's middle, and followed to the interface along any field there.", "check_against_measurements": {"summary": "The valence offsets were compared with published measurements on 103 pairs, whatever face was measured, and the conduction offsets on 40, many of them derived from measured gaps. They were 0.91 and 0.93 eV off (root mean square). Half of the valence offsets were within 0.38 eV, but 19 missed by over 1 eV, and the worst by 3.9 eV. Sorted afterwards, those with a face that is said to be made neutral by a partly filled plane, or with a warning of a field, did no better than predicting no change, and those with a gap of over 6 eV were about 1.2 eV off. The work and the dipole are unchecked. About a fifth of the library was added after this comparison: most of its magnets, ordered alloys and semimetals, every crystal of over 24 atoms, and those with Pr, Nd or a noble gas.", "properties": {"valence offset": {"bar": "missed, with a mean error in a change of 0.92 eV, against a bar of 0.35 and 1.76 for predicting no change", "least_change_taken_as_resolved": "0.95 eV"}, "conduction offset": {"bar": "missed, with a mean error in a change of 0.70 eV, against a bar of 0.35 and 1.42 for predicting no change", "least_change_taken_as_resolved": "0.95 eV"}}}, "warnings": ["HSE06 can miss a magnet's gap by over 1 eV. It makes those of iron(III)'s and chromium(III)'s oxides too wide, and those of manganese(II)'s compounds too narrow.", "Nothing tests how far the two crystals would react in time, or whether this interface could be grown. Other faces, endings or oxygen contents can give very different values."], "substrate": {"formula": "AgCd2GaS4", "space_group": "Pmn2_1", "lattice_lengths_A": [8.135, 6.902, 6.609], "face": "(100)", "cells_in_the_ending": 1, "outer_planes_before_relaxing": "Cd₂S₂, AgGaS₂ at 2.2 Å", "on_the_relaxed_bare_face": "each element's outermost atom lies at a depth of 0.0 Å for S, 0.9 Å for Cd, 2.3 Å for Ag and 2.4 Å for Ga", "hse06_gap_eV": 2.23, "r2scan_rvv10_gap_without_spin_orbit_coupling_eV": 1.56, "spin_orbit_coupling_included": true, "bare_ionisation_energy_eV": 6.57, "bare_electron_affinity_eV": 4.35}, "film": {"formula": "MnF2", "space_group": "P4_2/mnm", "lattice_lengths_A": [4.835, 4.835, 3.29], "face": "(110)", "cells_in_the_ending": 1, "outer_planes_before_relaxing": "F, Mn₂F₂ at 1.3 Å, F at 2.7 Å", "on_the_relaxed_bare_face": "each element's outermost atom lies at a depth of 0.0 Å for F and 1.2 Å for Mn", "space_group_note": "The group is that without the spins. The cell was relaxed in a magnetic order of lower symmetry.", "note": "The lattice lengths are the unstrained crystal's, and the bare levels the strained film's.", "hse06_gap_eV": 4.82, "r2scan_rvv10_gap_without_spin_orbit_coupling_eV": 2.88, "spin_orbit_coupling_included": false, "bare_ionisation_energy_eV": 7.49, "bare_electron_affinity_eV": 2.67}, "fit": "2 cells of MnF₂(110) on 1 of AgCd₂GaS₄(100), with [001] along [001], in 45.6 Å² and 120 atoms; the film is strained by +0.9% and +0.4% in the plane and −0.8% along its normal", "values": {"valence_offset_eV": -0.65, "conduction_offset_eV": 1.95, "work_of_separation_J_per_m2": 0.68, "shortest_distance_across_A": 2.3, "interface_dipole_eV": 0.27, "alignment": "straddling (type I), with the lower conduction edge in AgCd₂GaS₄ and the higher valence edge in AgCd₂GaS₄"}, "standard_errors": {"valence_offset_eV": 0.09, "conduction_offset_eV": 0.09, "interface_dipole_eV": 0.11, "shortest_distance_across_A": 0.18}, "definitions": {"valence_offset_eV": "The film's valence edge less the substrate's.", "conduction_offset_eV": "The film's conduction edge less the substrate's.", "work_of_separation_J_per_m2": "The energy to part the interface into two relaxed slabs, with the film still strained.", "shortest_distance_across_A": "The shortest distance between an atom of the substrate and one of the film.", "interface_dipole_eV": "How far joining raises the film's levels against the substrate's, from where a common vacuum level puts them.", "standard_errors": "Rough allowances for tied endings, a field in a slab, charge in r²SCAN's bands or a semimetal's gap on the k-mesh. They aren't statistical, and leave out the method's own error."}, "search": ["the learned potential PET-MAD, with D3's dispersion, relaxed 32 placings of 2 pairs of endings, and has a work of separation of 0.76 J/m² for this one", "AgCd₂GaS₄ ends, before relaxing and in one cell of its face, in Cd₂S₂, AgGaS₂ at 2.2 Å", "MnF₂ ends, before relaxing and in one cell of its face, in F, Mn₂F₂ at 1.3 Å, F at 2.7 Å", "the potential has no spin, and was given Zn in place of Mn", "in the search, magnetic MnF₂ kept its bulk's structure throughout"], "other_endings": ["in the same DFT with AgCd₂GaS₄ ending in AgGaS₂, Cd₂S₂ at 2.0 Å, which ranks 0.00 J/m² behind: valence offset −0.83 eV, conduction offset +1.76 eV, dipole +0.06 eV and work of separation 0.68 J/m², with a bare ionisation energy of 6.60 eV for AgCd₂GaS₄ and F–Ga nearest across (its joined cell's furthest atom, of F, moved 0.83 Å)", "another pair of endings ties with the first, in this ranking or in the potential's alone, so its values could have come first"], "bonding": "shortest distance across 2.30 Å (F–Cd, the film's atom first); contacts within 1.17 times their covalent radii and 0.7 Å of both atoms' shortest: F–Cd 4.4 per nm² at 2.30–2.34 Å, Mn–S 4.4 per nm² at 2.47–2.81 Å", "magnetism": ["bulk MnF₂ is antiferromagnetic, with 4.6 µB on Mn, which came lowest from 7 collinear starts in VASP's r²SCAN before it was relaxed, by 15 meV for each magnetic atom; longer and non-collinear orders weren't tried, and the real crystal's may differ", "in our DFT code's spheres, which differ from VASP's, its magnetic atoms nearest the interface have 4.1 to 4.2 µB on Mn, against 4.1 µB on Mn at the bare face; inside the slab they have 4.2 µB on Mn", "MnF₂'s cells are counted as magnetic ones, and its slab's moments needn't cancel", "with spins started as in the bulk, the joined cell has 0.0 µB, and its parts 0.0"], "moments_of_the_structures_atoms_bohr_magnetons": [-0.0, -0.0, 0.0, 0.0, 0.0, -0.0, -0.0, 0.0, 0.0, -0.0, 0.0, 0.0, 0.0, -0.0, -0.0, 0.0, 0.0, 0.0, 0.0, 0.0, 0.0, -0.0, -0.0, 0.0, 0.0, 0.0, 0.0, 0.0, 0.0, 0.0, 0.0, 0.0, 0.0, 0.0, 0.0, 0.0, 0.0, 0.0, 0.0, 0.0, 0.01, 0.01, 0.0, 0.0, 0.01, 0.0, 0.0, 0.02, -0.08, 4.16, -4.21, 0.03, 0.03, -0.02, -0.01, 4.18, -4.22, 0.03, 0.03, -0.03, -0.03, 4.18, -4.22, 0.03, 0.03, -0.03, -0.03, 4.18, -4.22, 0.03, 0.03, -0.03, -0.03, 4.21, -4.22, 0.03, 0.03, -0.02, -0.03, 4.12, -4.23, 0.03, 0.03, -0.06, -0.08, 4.16, -4.21, 0.03, 0.03, -0.02, -0.01, 4.18, -4.22, 0.03, 0.03, -0.03, -0.03, 4.18, -4.22, 0.03, 0.03, -0.03, -0.03, 4.18, -4.22, 0.03, 0.03, -0.03, -0.03, 4.21, -4.22, 0.03, 0.03, -0.02, -0.03, 4.13, -4.22, 0.03, 0.04, -0.06], "structure": {"cell_A": [[6.609, 0.0, 0.0], [0.0, 6.902, 0.0], [0.0, 0.0, 57.6]], "symbols": "Ag Ga S S S Cd Cd S Ag Ga S S S Cd Cd S Ag Ga S S S Cd Cd S Ag Ga S S S Cd Cd S Ag Ga S S S Cd Cd S Ag Ga S S S Cd Cd S F Mn Mn F F F F Mn Mn F F F F Mn Mn F F F F Mn Mn F F F F Mn Mn F F F F Mn Mn F F F F Mn Mn F F F F Mn Mn F F F F Mn Mn F F F F Mn Mn F F F F Mn Mn F F F F Mn Mn F F F", "substrate_atoms": 48, "positions_from_the_learned_potential_A": [[3.53, 6.31, 7.87], [0.28, 0.88, 7.89], [5.91, 5.94, 7.26], [2.26, 1.44, 7.16], [5.86, 2.23, 9.34], [0.03, 4.65, 9.29], [3.3, 2.23, 9.31], [2.57, 4.67, 9.54], [0.05, 1.03, 11.5], [3.32, 5.68, 11.44], [2.58, 0.95, 11.41], [5.6, 5.62, 11.41], [2.57, 4.67, 13.33], [3.33, 2.24, 13.44], [0.03, 4.66, 13.49], [5.87, 2.24, 13.6], [3.31, 5.79, 15.5], [0.01, 1.21, 15.5], [5.85, 5.97, 15.5], [2.29, 1.23, 15.5], [5.87, 2.24, 17.4], [0.03, 4.66, 17.51], [3.33, 2.24, 17.56], [2.57, 4.67, 17.67], [0.01, 1.11, 19.57], [3.32, 5.69, 19.57], [2.54, 0.93, 19.57], [5.59, 5.68, 19.57], [2.57, 4.67, 21.46], [3.33, 2.24, 21.58], [0.03, 4.66, 21.62], [5.87, 2.24, 21.74], [3.31, 5.79, 23.63], [0.01, 1.21, 23.63], [5.85, 5.97, 23.63], [2.29, 1.23, 23.63], [5.86, 2.32, 25.49], [0.1, 4.7, 25.67], [3.33, 2.12, 25.75], [2.62, 4.56, 25.78], [0.06, 1.57, 27.83], [3.39, 5.52, 27.73], [2.47, 0.75, 27.69], [5.58, 6.08, 27.44], [2.6, 4.34, 29.49], [3.71, 1.99, 29.43], [0.2, 5.2, 29.4], [5.97, 2.9, 29.8], [6.19, 3.51, 50.44], [6.19, 0.06, 49.11], [1.23, 3.51, 49.11], [1.23, 1.42, 49.11], [1.23, 5.61, 49.11], [6.19, 3.51, 47.78], [6.19, 0.06, 47.05], [6.19, 3.51, 45.72], [1.23, 0.06, 45.72], [1.23, 4.87, 45.72], [1.23, 2.16, 45.72], [6.19, 0.06, 44.39], [6.19, 3.51, 43.65], [6.19, 0.06, 42.32], [1.23, 3.51, 42.32], [1.23, 1.42, 42.32], [1.23, 5.61, 42.32], [6.19, 3.51, 40.99], [6.19, 0.06, 40.26], [6.19, 3.51, 38.93], [1.23, 0.06, 38.93], [1.23, 4.87, 38.93], [1.23, 2.16, 38.93], [6.19, 0.06, 37.6], [6.19, 3.51, 36.87], [6.19, 0.06, 35.54], [1.23, 3.51, 35.54], [1.23, 1.42, 35.54], [1.23, 5.61, 35.54], [6.19, 3.51, 34.21], [6.19, 0.06, 33.47], [6.19, 3.51, 32.14], [1.23, 0.06, 32.14], [1.23, 4.87, 32.14], [1.23, 2.16, 32.14], [6.19, 0.06, 30.81], [2.88, 3.51, 50.44], [2.88, 0.06, 49.11], [4.54, 3.51, 49.11], [4.54, 1.42, 49.11], [4.54, 5.61, 49.11], [2.88, 3.51, 47.78], [2.88, 0.06, 47.05], [2.88, 3.51, 45.72], [4.54, 0.06, 45.72], [4.54, 4.87, 45.72], [4.54, 2.16, 45.72], [2.88, 0.06, 44.39], [2.88, 3.51, 43.65], [2.88, 0.06, 42.32], [4.54, 3.51, 42.32], [4.54, 1.42, 42.32], [4.54, 5.61, 42.32], [2.88, 3.51, 40.99], [2.88, 0.06, 40.26], [2.88, 3.51, 38.93], [4.54, 0.06, 38.93], [4.54, 4.87, 38.93], [4.54, 2.16, 38.93], [2.88, 0.06, 37.6], [2.88, 3.51, 36.87], [2.88, 0.06, 35.54], [4.54, 3.51, 35.54], [4.54, 1.42, 35.54], [4.54, 5.61, 35.54], [2.88, 3.51, 34.21], [2.88, 0.06, 33.47], [2.88, 3.51, 32.14], [4.54, 0.06, 32.14], [4.54, 4.87, 32.14], [4.54, 2.16, 32.14], [2.88, 0.06, 30.81]], "relaxed_positions_A": [[3.53, 6.31, 7.87], [0.28, 0.88, 7.89], [5.91, 5.94, 7.26], [2.26, 1.44, 7.16], [5.86, 2.23, 9.34], [0.03, 4.65, 9.29], [3.3, 2.23, 9.31], [2.57, 4.67, 9.54], [0.05, 1.03, 11.5], [3.32, 5.68, 11.44], [2.58, 0.95, 11.41], [5.6, 5.62, 11.41], [2.57, 4.67, 13.33], [3.33, 2.24, 13.44], [0.03, 4.66, 13.49], [5.87, 2.24, 13.6], [3.31, 5.79, 15.5], [0.01, 1.21, 15.5], [5.85, 5.97, 15.5], [2.29, 1.23, 15.5], [5.87, 2.24, 17.4], [0.03, 4.66, 17.51], [3.33, 2.24, 17.56], [2.57, 4.67, 17.67], [0.01, 1.11, 19.57], [3.32, 5.69, 19.57], [2.54, 0.93, 19.57], [5.59, 5.68, 19.57], [2.57, 4.67, 21.46], [3.33, 2.24, 21.58], [0.03, 4.66, 21.62], [5.87, 2.24, 21.74], [3.31, 5.79, 23.63], [0.01, 1.21, 23.63], [5.85, 5.97, 23.63], [2.29, 1.23, 23.63], [5.86, 2.31, 25.47], [0.09, 4.69, 25.62], [3.34, 2.15, 25.7], [2.6, 4.58, 25.79], [-0.0, 1.47, 27.75], [3.37, 5.6, 27.68], [2.46, 0.8, 27.63], [5.6, 5.98, 27.5], [2.66, 4.5, 29.55], [3.64, 2.12, 29.35], [0.17, 4.92, 29.38], [6.0, 2.61, 29.87], [6.19, 3.52, 50.49], [6.19, 0.07, 49.16], [1.23, 3.52, 49.16], [1.23, 1.42, 49.16], [1.23, 5.61, 49.16], [6.19, 3.52, 47.83], [6.19, 0.07, 47.1], [6.19, 3.52, 45.77], [1.23, 0.07, 45.77], [1.23, 4.87, 45.77], [1.23, 2.16, 45.77], [6.19, 0.07, 44.44], [6.19, 3.52, 43.71], [6.19, 0.07, 42.38], [1.23, 3.52, 42.38], [1.23, 1.42, 42.38], [1.23, 5.61, 42.38], [6.19, 3.52, 41.05], [6.19, 0.07, 40.31], [6.19, 3.52, 38.98], [1.23, 0.07, 38.98], [1.23, 4.87, 38.98], [1.23, 2.16, 38.98], [6.19, 0.07, 37.65], [6.19, 3.52, 36.92], [6.19, 0.09, 35.56], [1.23, 3.52, 35.6], [1.26, 1.42, 35.57], [1.21, 5.62, 35.58], [6.19, 3.48, 34.27], [6.23, 0.19, 33.47], [6.16, 3.36, 32.22], [1.29, 0.12, 32.11], [1.15, 4.86, 32.24], [1.36, 2.21, 32.3], [6.26, -0.3, 30.85], [2.88, 3.52, 50.49], [2.88, 0.07, 49.16], [4.53, 3.52, 49.16], [4.53, 1.42, 49.16], [4.53, 5.61, 49.16], [2.88, 3.52, 47.83], [2.88, 0.07, 47.1], [2.88, 3.52, 45.77], [4.53, 0.07, 45.77], [4.53, 4.87, 45.77], [4.53, 2.16, 45.77], [2.88, 0.07, 44.44], [2.88, 3.52, 43.71], [2.88, 0.07, 42.38], [4.53, 3.52, 42.38], [4.53, 1.42, 42.38], [4.53, 5.61, 42.38], [2.88, 3.52, 41.05], [2.88, 0.07, 40.31], [2.88, 3.52, 38.98], [4.53, 0.07, 38.98], [4.53, 4.87, 38.98], [4.53, 2.16, 38.98], [2.88, 0.07, 37.65], [2.88, 3.52, 36.92], [2.89, 0.04, 35.56], [4.53, 3.52, 35.59], [4.52, 1.42, 35.57], [4.56, 5.62, 35.57], [2.87, 3.63, 34.29], [2.9, -0.08, 33.48], [2.87, 3.68, 32.23], [4.59, 0.07, 32.16], [4.59, 4.85, 32.24], [4.38, 2.19, 32.43], [2.98, 0.46, 30.86]], "largest_force_eV_per_A": 0.069}, "run_times": ["structure search with the learned potential PET-MAD and D3 (120 atoms): 174 s on 16 vCPUs (AMD EPYC).", "r²SCAN+rVV10 potentials and edges of a bulk crystal in our DFT code, 2 runs (6 to 16 atoms): 6 to 10 s each on 16 vCPUs (AMD EPYC).", "HSE06 band edges of a bulk crystal in our DFT code, 2 runs (6 to 16 atoms): 14 to 20 s each on 16 vCPUs (AMD EPYC, Intel Xeon).", "r²SCAN+rVV10 relaxation of a slab in our DFT code, 5 runs (48 to 120 atoms): 30 to 1,711 s each on 16 vCPUs (AMD EPYC, Intel Xeon).", "r²SCAN+rVV10 single point of a slab in our DFT code, 2 runs (120 atoms): 193 to 204 s each on 60 vCPUs (AMD EPYC, Intel Xeon).", "r²SCAN+rVV10 single point of a slab in our DFT code, 3 runs (48 to 72 atoms): 35 to 79 s each on 16 vCPUs (AMD EPYC)."]}